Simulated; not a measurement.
{"material": "I-42d SiO₂(110) on Fm-3m CdF₂(111)", "family": "junctions of semiconductors and insulators", "design": {"substrate": "CdF2", "film": "SiO2 I-42d", "fit": 1}, "method": "One abrupt interface between two stoichiometric slabs in vacuum, at 0 K, with the film strained to the substrate. Indices are on the axes of each space group's standard setting. Each crystal was relaxed beforehand in r²SCAN+rVV10 in VASP. The learned potential PET-MAD ranked its faces and endings, and with D3 chose the arrangement, and but for magnetic metals and some other magnets set the film's thinning and inner displacements and each slab's far face, which DFT holds as they are. r²SCAN+rVV10 in our DFT code (PAW, 480 eV, dipole correction) relaxed up to 6 Å on each side of the interface, and the same atoms of each slab alone, for up to three pairs of endings. The values are those of the pair with the highest work of separation less the cost of its two cuts, which is the potential's less what the bare slabs gain in DFT. That pair's bare film is then compared, by its shape, with a table, made once beforehand, of the substrates that this library's calculations relaxed for the same cut of its face. Here the most like of them lies clearly above the lowest in a cell that tiles this one, of those with no more paired anions. So the film is also started from that lowest slab, strained to fit, and relaxed and run in the same way as the search's. It ends 0.87 J/m² lower, so the work of separation, the film's bare levels and the dipole are that film's. The field that carries the film's band edges to the interface in the joined cell is still fitted with the search's own film. Band edges are those of the unstrained bulk crystals in HSE06, plus any spin–orbit shift, lined up by the atoms' potentials in each slab's middle, and followed to the interface along any field there. The spin–orbit shifts of CdF₂ are from r²SCAN in VASP.", "check_against_measurements": {"summary": "The valence offsets were compared with published measurements on 103 pairs, whatever face was measured, and the conduction offsets on 40, many of them derived from measured gaps. They were 0.91 and 0.93 eV off (root mean square). Half of the valence offsets were within 0.38 eV, but 19 missed by over 1 eV, and the worst by 3.9 eV. Sorted afterwards, those with a face that is said to be made neutral by a partly filled plane, or with a warning of a field, did no better than predicting no change, and those with a gap of over 6 eV were about 1.2 eV off. The work and the dipole are unchecked. About a fifth of the library was added after this comparison: most of its magnets, ordered alloys and semimetals, every crystal of over 24 atoms, and those with Pr, Nd or a noble gas.", "properties": {"valence offset": {"bar": "missed, with a mean error in a change of 0.92 eV, against a bar of 0.35 and 1.76 for predicting no change", "least_change_taken_as_resolved": "0.95 eV"}, "conduction offset": {"bar": "missed, with a mean error in a change of 0.70 eV, against a bar of 0.35 and 1.42 for predicting no change", "least_change_taken_as_resolved": "0.95 eV"}}}, "known_limit": "Our DFT code often warns that a k-mesh, which is shifted off Γ, lacks the crystal's symmetry. For 107 bulk crystals with that warning, the HSE06 gaps were within 0.1 eV of VASP's. Its effect on the slabs is untested.", "warnings": ["Nothing tests how far the two crystals would react in time, or whether this interface could be grown. Other faces, endings or oxygen contents can give very different values."], "caution": "Some of these results are doubtful; see the notes after them.", "substrate": {"formula": "CdF2", "space_group": "Fm-3m", "lattice_lengths_A": [5.378, 5.378, 5.378], "face": "(111)", "cells_in_the_ending": 1, "outer_planes_before_relaxing": "F, Cd at 0.8 Å, F at 1.6 Å", "on_the_relaxed_bare_face": "each element's outermost atom lies at a depth of 0.0 Å for F and 0.8 Å for Cd", "hse06_gap_eV": 5.22, "r2scan_rvv10_gap_without_spin_orbit_coupling_eV": 3.74, "spin_orbit_coupling_included": true, "bare_ionisation_energy_eV": 9.61, "bare_electron_affinity_eV": 4.38}, "film": {"formula": "SiO2", "space_group": "I-42d", "lattice_lengths_A": [4.886, 4.886, 7.298], "face": "(110)", "cells_in_the_ending": 1, "outer_planes_before_relaxing": "O, Si at 0.5 Å, O at 1.0 Å, O at 1.7 Å", "on_the_relaxed_bare_face": "each element's outermost atom lies at a depth of 0.0 Å for O and 1.2 Å for Si", "note": "The lattice lengths are the unstrained crystal's, and the bare levels the strained film's.", "hse06_gap_eV": 7.83, "r2scan_rvv10_gap_without_spin_orbit_coupling_eV": 6.53, "spin_orbit_coupling_included": false, "bare_ionisation_energy_eV": 9.65, "bare_electron_affinity_eV": 1.83}, "fit": "2 cells of SiO₂(110) on 4 of CdF₂(111), with [1-10] along [1-21], in 50.1 Å² and 138 atoms; the film is strained by +4.2% and −4.7% in the plane and −0.6% along its normal", "values": {"valence_offset_eV": 0.77, "conduction_offset_eV": 3.37, "work_of_separation_J_per_m2": 0.68, "shortest_distance_across_A": 1.63, "interface_dipole_eV": 0.82, "alignment": "staggered (type II), with the lower conduction edge in CdF₂ and the higher valence edge in SiO₂"}, "standard_errors": {}, "definitions": {"valence_offset_eV": "The film's valence edge less the substrate's.", "conduction_offset_eV": "The film's conduction edge less the substrate's.", "work_of_separation_J_per_m2": "The energy to part the interface into two relaxed slabs, with the film still strained.", "shortest_distance_across_A": "The shortest distance between an atom of the substrate and one of the film.", "interface_dipole_eV": "How far joining raises the film's levels against the substrate's, from where a common vacuum level puts them."}, "search": ["the learned potential PET-MAD, with D3's dispersion, relaxed 32 placings, and has a work of separation of 1.52 J/m² for this one, against its own bare slabs", "CdF₂ ends, before relaxing and in one cell of its face, in F, Cd at 0.8 Å, F at 1.6 Å", "SiO₂ ends, before relaxing and in one cell of its face, in O, Si at 0.5 Å, O at 1.0 Å, O at 1.7 Å"], "other_endings": [], "bonding": "shortest distance across 1.63 Å (Si–F, the film's atom first); contacts within 1.17 times their covalent radii and 0.7 Å of both atoms' shortest: Si–F 4.0 per nm² at 1.63–1.64 Å, O–Cd 6.0 per nm² at 2.07–2.29 Å", "structure": {"cell_A": [[0.0, 6.587, 0.0], [-7.606, 0.0, 0.0], [0.0, 0.0, 50.4]], "symbols": "F Cd F F Cd F F Cd F F Cd F F Cd F F Cd F F Cd F F Cd F F Cd F F Cd F F Cd F F Cd F F Cd F F Cd F F Cd F F Cd F F Cd F F Cd F F Cd F F Cd F F Cd F F Cd F F Cd F F Cd F O Si O O Si O O Si O O Si O O Si O O Si O O Si O O Si O O Si O O Si O O Si O O Si O O Si O O Si O O Si O O Si O O Si O O Si O O Si O O Si O O Si O O Si O", "substrate_atoms": 72, "positions_from_the_learned_potential_A": [[-5.7, 3.3, 6.68], [-1.9, 1.1, 7.46], [-3.8, 2.2, 8.25], [-1.9, 1.1, 9.8], [-3.8, 2.2, 10.56], [-5.71, 3.29, 11.34], [-3.8, 2.2, 12.88], [-5.7, 3.29, 13.66], [-1.9, 1.1, 14.44], [-5.7, 3.29, 15.99], [-1.9, 1.1, 16.76], [-3.8, 2.2, 17.54], [-1.86, 1.11, 19.12], [-3.77, 2.22, 19.81], [-5.72, 3.48, 20.6], [-3.93, 2.3, 22.04], [-3.84, 0.24, 22.84], [-1.99, 1.2, 23.41], [-7.6, 0.0, 6.68], [-3.8, 4.39, 7.46], [-5.7, 5.49, 8.25], [-3.8, 4.39, 9.8], [-5.7, 5.49, 10.56], [-0.0, 6.59, 11.34], [-5.7, 5.49, 12.88], [0.0, 0.0, 13.66], [-3.8, 4.39, 14.44], [0.0, 0.0, 15.99], [-3.8, 4.39, 16.76], [-5.7, 5.49, 17.54], [-3.76, 4.37, 19.09], [-5.74, 5.53, 19.82], [-0.08, 6.43, 20.66], [-5.52, 5.59, 22.45], [-5.64, 3.4, 22.99], [-1.44, 4.55, 25.3], [-1.9, 3.3, 6.68], [-5.7, 1.1, 7.46], [-7.6, 2.2, 8.25], [-5.7, 1.1, 9.8], [-7.61, 2.2, 10.56], [-1.9, 3.29, 11.34], [-0.0, 2.2, 12.88], [-1.9, 3.29, 13.66], [-5.7, 1.1, 14.44], [-1.9, 3.29, 15.99], [-5.7, 1.1, 16.76], [-0.0, 2.2, 17.54], [-5.74, 1.13, 19.13], [-7.57, 2.21, 19.94], [-1.8, 3.23, 20.78], [-6.83, 1.74, 22.15], [-0.15, 6.45, 22.89], [-4.78, 0.99, 24.97], [-3.8, 0.0, 6.68], [-7.6, 4.39, 7.46], [-1.9, 5.49, 8.25], [-7.61, 4.39, 9.8], [-1.9, 5.49, 10.56], [-3.8, 6.59, 11.34], [-1.9, 5.49, 12.88], [-3.8, 6.59, 13.66], [0.0, 4.39, 14.44], [-3.8, 6.59, 15.99], [-0.0, 4.39, 16.76], [-1.9, 5.49, 17.54], [-0.04, 4.37, 19.06], [-1.92, 5.43, 19.85], [-3.84, 0.02, 20.54], [-2.26, 5.39, 22.29], [-2.1, 3.35, 23.18], [-0.06, 4.15, 23.1], [-3.18, 4.29, 43.72], [-3.6, 5.42, 42.81], [-2.81, 0.18, 42.49], [-4.89, 5.4, 41.84], [-5.73, 4.11, 41.3], [-0.88, 6.29, 40.78], [-2.87, 1.26, 40.07], [-3.76, 2.51, 39.56], [-2.77, 3.7, 39.09], [-0.89, 5.36, 38.32], [-1.85, 4.15, 37.84], [-4.69, 6.23, 37.36], [-2.79, 4.58, 36.61], [-3.75, 5.8, 36.13], [-2.79, 0.42, 35.65], [-4.69, 5.36, 34.89], [-5.65, 4.15, 34.41], [-0.89, 6.23, 33.93], [-2.79, 1.29, 33.17], [-3.75, 2.5, 32.69], [-2.79, 3.71, 32.21], [-0.89, 5.36, 31.45], [-1.85, 4.15, 30.97], [-4.75, 6.2, 30.47], [-2.74, 4.67, 29.74], [-3.79, 5.79, 29.22], [-3.05, 0.55, 28.71], [-4.65, 5.17, 28.0], [-5.76, 4.1, 27.53], [-1.22, 6.19, 27.19], [-2.74, 1.69, 26.31], [-4.1, 2.29, 25.68], [-3.97, 3.36, 24.5], [-6.98, 0.99, 43.72], [-7.4, 2.12, 42.81], [-6.61, 3.48, 42.49], [-1.09, 2.1, 41.84], [-1.93, 0.82, 41.3], [-4.69, 3.0, 40.78], [-6.67, 4.55, 40.07], [-7.56, 5.8, 39.56], [-6.58, 0.4, 39.09], [-4.69, 2.07, 38.32], [-5.65, 0.86, 37.84], [-0.89, 2.94, 37.36], [-6.6, 1.29, 36.61], [-7.55, 2.5, 36.13], [-6.59, 3.71, 35.65], [-0.89, 2.07, 34.89], [-1.85, 0.86, 34.41], [-4.69, 2.94, 33.93], [-6.6, 4.58, 33.17], [-7.55, 5.8, 32.69], [-6.59, 0.42, 32.21], [-4.69, 2.07, 31.45], [-5.65, 0.86, 30.97], [-0.91, 2.91, 30.54], [-6.61, 1.28, 29.75], [-7.58, 2.49, 29.3], [-6.63, 3.71, 28.85], [-0.92, 2.04, 28.08], [-1.99, 0.97, 27.55], [-5.05, 2.78, 26.9], [-6.75, 4.69, 26.43], [-0.38, 5.61, 25.92], [-7.52, 0.14, 24.95]], "relaxed_positions_A": [[-5.7, 3.3, 6.68], [-1.9, 1.1, 7.46], [-3.8, 2.2, 8.25], [-1.9, 1.1, 9.8], [-3.8, 2.2, 10.56], [-5.71, 3.29, 11.34], [-3.8, 2.2, 12.88], [-5.7, 3.29, 13.66], [-1.9, 1.1, 14.44], [-5.7, 3.29, 15.99], [-1.9, 1.1, 16.76], [-3.8, 2.2, 17.54], [-1.86, 1.11, 19.11], [-3.77, 2.23, 19.81], [-5.72, 3.48, 20.59], [-3.93, 2.33, 22.03], [-3.84, 0.27, 22.83], [-1.96, 1.21, 23.34], [-7.6, 0.0, 6.68], [-3.8, 4.39, 7.46], [-5.7, 5.49, 8.25], [-3.8, 4.39, 9.8], [-5.7, 5.49, 10.56], [-0.0, 6.59, 11.34], [-5.7, 5.49, 12.88], [0.0, 0.0, 13.66], [-3.8, 4.39, 14.44], [0.0, 0.0, 15.99], [-3.8, 4.39, 16.76], [-5.7, 5.49, 17.54], [-3.76, 4.38, 19.08], [-5.73, 5.54, 19.84], [-0.09, 6.44, 20.65], [-5.51, 5.58, 22.41], [-5.64, 3.4, 23.0], [-1.42, 4.55, 25.23], [-1.9, 3.3, 6.68], [-5.7, 1.1, 7.46], [-7.6, 2.2, 8.25], [-5.7, 1.1, 9.8], [-7.61, 2.2, 10.56], [-1.9, 3.29, 11.34], [0.0, 2.2, 12.88], [-1.9, 3.29, 13.66], [-5.7, 1.1, 14.44], [-1.9, 3.29, 15.99], [-5.7, 1.1, 16.76], [0.0, 2.2, 17.54], [-5.75, 1.13, 19.12], [-7.56, 2.21, 19.96], [-1.79, 3.23, 20.78], [-6.75, 1.71, 22.15], [-0.15, 6.45, 22.87], [-4.77, 0.98, 24.94], [-3.8, 0.0, 6.68], [-7.6, 4.39, 7.46], [-1.9, 5.49, 8.25], [-7.61, 4.39, 9.8], [-1.9, 5.49, 10.56], [-3.8, 6.59, 11.34], [-1.9, 5.49, 12.88], [-3.8, 6.59, 13.66], [0.0, 4.39, 14.44], [-3.8, 6.59, 15.99], [0.0, 4.39, 16.76], [-1.9, 5.49, 17.54], [-0.04, 4.37, 19.05], [-1.93, 5.43, 19.86], [-3.83, 0.04, 20.53], [-2.29, 5.38, 22.28], [-2.1, 3.36, 23.19], [-0.06, 4.13, 23.02], [-3.18, 4.27, 43.69], [-3.61, 5.4, 42.78], [-2.82, 0.17, 42.46], [-4.9, 5.38, 41.81], [-5.74, 4.1, 41.27], [-0.89, 6.27, 40.75], [-2.88, 1.24, 40.04], [-3.77, 2.49, 39.53], [-2.78, 3.68, 39.06], [-0.9, 5.34, 38.29], [-1.86, 4.13, 37.81], [-4.7, 6.22, 37.33], [-2.8, 4.57, 36.57], [-3.76, 5.78, 36.09], [-2.8, 0.4, 35.61], [-4.7, 5.34, 34.85], [-5.66, 4.13, 34.38], [-0.9, 6.22, 33.89], [-2.8, 1.27, 33.14], [-3.76, 2.48, 32.66], [-2.8, 3.69, 32.18], [-0.9, 5.34, 31.42], [-1.86, 4.13, 30.94], [-4.76, 6.18, 30.44], [-2.75, 4.65, 29.7], [-3.8, 5.77, 29.19], [-3.06, 0.53, 28.68], [-4.65, 5.15, 27.96], [-5.77, 4.08, 27.51], [-1.23, 6.17, 27.15], [-2.74, 1.66, 26.28], [-4.11, 2.27, 25.68], [-3.97, 3.35, 24.5], [-6.99, 0.97, 43.69], [-7.41, 2.11, 42.78], [-6.62, 3.46, 42.46], [-1.1, 2.09, 41.81], [-1.93, 0.8, 41.27], [-4.69, 2.98, 40.75], [-6.68, 4.54, 40.04], [-7.57, 5.78, 39.53], [-6.58, 0.39, 39.06], [-4.7, 2.05, 38.29], [-5.66, 0.84, 37.81], [-0.9, 2.92, 37.33], [-6.61, 1.27, 36.57], [-7.56, 2.48, 36.09], [-6.6, 3.69, 35.61], [-0.9, 2.05, 34.85], [-1.86, 0.84, 34.38], [-4.7, 2.92, 33.89], [-6.61, 4.57, 33.14], [-7.56, 5.78, 32.66], [-6.6, 0.4, 32.18], [-4.7, 2.05, 31.42], [-5.66, 0.84, 30.94], [-0.93, 2.89, 30.51], [-6.61, 1.27, 29.71], [-7.58, 2.47, 29.27], [-6.65, 3.7, 28.82], [-0.92, 2.02, 28.05], [-1.99, 0.95, 27.53], [-5.07, 2.75, 26.89], [-6.75, 4.67, 26.39], [-0.36, 5.6, 25.9], [-7.5, 0.13, 24.91]], "largest_force_eV_per_A": 0.052}, "notes_on_the_results": {"warnings": ["The joined cell has rearranged, moving an atom of F in CdF₂ by 2.8 Å and an atom of O in SiO₂ by 1.5 Å, and another search could end elsewhere.", "The crystals have begun to react or mix, and the values include that. These atoms have lost at least half of their shortest bonds to their own crystal, and are bonded to the other: 2 F of CdF₂ (from Cd to Si).", "Alone, the slab of SiO₂ has rearranged, moving an atom of O by 2.7 Å. Its bare levels are that slab's, and the work is measured against it.", "The joined cell is the search's own, and wasn't started again from the lower bare film, so it may not be the lowest. A lower one would have a higher work, and could have another line-up and dipole.", "The comparison with measurements had each search's own bare slabs and joined cell, so it doesn't test a work that is found this way."]}, "run_times": ["structure search with the learned potential PET-MAD and D3 (138 atoms): 566 s on 16 vCPUs (AMD EPYC).", "r²SCAN+rVV10 potentials and edges of a bulk crystal in our DFT code, 2 runs (3 to 6 atoms): 6 to 8 s each on 16 vCPUs (AMD EPYC).", "HSE06 band edges of a bulk crystal in our DFT code, 2 runs (3 to 6 atoms): 5 to 8 s each on 16 vCPUs (AMD EPYC).", "r²SCAN+rVV10 relaxation of a slab in our DFT code, 3 runs (66 to 138 atoms): 57 to 458 s each on 16 vCPUs (AMD EPYC, Intel Xeon).", "r²SCAN+rVV10 single point of a slab in our DFT code, 3 runs (66 to 138 atoms): 27 to 128 s each on 16 vCPUs (AMD EPYC, Intel Xeon).", "r²SCAN+rVV10 relaxation of the film that starts from the table's slab in our DFT code (66 atoms): 43 s on 16 vCPUs (Intel Xeon).", "r²SCAN+rVV10 single point of the film that starts from the table's slab in our DFT code (66 atoms): 40 s on 16 vCPUs (Intel Xeon).", "HSE06 band edges of CdF₂, at listed points and over the zone, in our DFT code (3 atoms): 8 s on 16 vCPUs (Intel Xeon).", "HSE06 band edges of SiO₂, at listed points and over the zone, in our DFT code (6 atoms): 9 s on 16 vCPUs (AMD EPYC)."]}